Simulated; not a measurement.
{"formula": "VMo2B4", "space_group": "Immm", "property": "orbital make-up of the electronic states", "method": {"name": "r²SCAN, with Löwdin's projections of the states", "program": "our DFT code", "known_error": "In our tests on 61 crystals, our DFT code and VASP agreed within 0.05 eV on a centre and 1 point on a share nine times in ten, but another choice of orbitals often changes a share by 10 to 60% of itself, and typically moves a centre by 0.1 eV, or by 0.3 for an early metal's d and 0.7 for a metal's p."}, "notes": ["Our DFT code projects the states on free atoms' orbitals, made orthogonal by Löwdin's method, and our own script averages over energy, so counts and shares are approximate.", "A shell's centre is the mean energy of the middle 80% of its filled states, over all its element's atoms, and its marks are the means around their 10% and 90% points. Its count includes its share of the bonds, so a formally empty shell has one too.", "Energies are from the Fermi level, and states are counted down to −17 eV. A shell may have gaps between its marks, so its centre is a mean and needn't be a level. Weight in a distant band can pull a mark far out, and the centre too.", "Densities of states are of both spins, and are converged to about 5%, except beside narrow peaks and in dips. Those at the Fermi level are averaged over about 0.1 eV, so beside a steep edge they take in its tail.", "The rest of the states lies in shells that aren't named, such as most elements' outer s, or in no orbital, as between the atoms. Most metals' empty p shells aren't projected on, so their neighbours' counts and shares take in part of that weight."], "caution": "The crystal's structure or ground state is in some doubt; see the notes after the results.", "structure": {"cell": {"a": 3.042, "b": 3.094, "c": 13.746}, "sites": [["V", "2a", 0, 0, 0], ["Mo", "4j", 0.5, 0, 0.1847], ["B", "4i", 0, 0, 0.4375], ["B", "4j", 0.5, 0, 0.37]], "relaxed_in": "r²SCAN", "starting_structure": "a guess, made by putting other elements into a structure that a learned potential had relaxed, and scaling its cell"}, "values": {"filled_shells": {"V 3d": {"electrons_per_atom": 3.9, "centre_eV": -3.14, "lower_mark_eV": -7.7, "upper_mark_eV": -0.5}, "Mo 4d": {"electrons_per_atom": 5.2, "centre_eV": -3.88, "lower_mark_eV": -7.8, "upper_mark_eV": -0.8}, "B 2p": {"electrons_per_atom": 2.5, "centre_eV": -5.86, "lower_mark_eV": -10.4, "upper_mark_eV": -2.9}}, "states_at_the_fermi_level_per_eV_per_atom": 0.34, "mean_states_per_eV_per_atom_in_ranges_from_the_fermi_level": {"−1.5 to 0 eV": 0.3, "−0.3 to 0 eV": 0.32, "0 to 0.3 eV": 0.43, "0 to 1.5 eV": 0.58}, "shares_at_the_fermi_level_percent": {"Mo 4d": 53, "V 3d": 33, "B 2p": 12, "the rest": 2}, "states_at_the_fermi_level_per_eV_per_atom_of_its_element": {"V 3d": 0.79, "Mo 4d": 0.63, "B 2p": 0.072}}, "ground_state": {"method": "r²SCAN", "program": "our DFT code", "energy_above_hull_meV_per_atom": 24, "magnetic_order": "antiferromagnetic", "kind_of_order_is_decided_in_this_method": false}, "notes_on_the_results": {"notes": ["Within 1.5 eV of the Fermi level the density of states, per eV and atom and averaged over about 0.1 eV, is highest (0.91) at the upper end of that range. Within 1.5 eV of the Fermi level it is lowest (0.11) at −1.45 eV.", "The remaining notes are on the crystal's structure and ground state.", "The magnetic order is undecided, since the lowest states are too close to rank with confidence. Only some starts reach its moments, and DFT often gives such a metal moments that the real one lacks, so this one's may not be real."]}, "run_times": {"this_property": ["Our DFT code, r²SCAN single point with density of states (14 atoms, 648 k-points, 3,840-point k-mesh for the density of states, spin-polarised): 73 s on 16 vCPUs (AMD EPYC)."]}}